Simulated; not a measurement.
{"material": "amorphous Si₇₂Mg₂₈ oxide", "family": "silicate, aluminate and oxynitride glasses", "design": {"Al": 0, "Mg": 28, "Sr": 0, "La": 0, "Y": 0, "Sc": 0, "Ta": 0, "Ti": 0, "nitrogen": 0}, "nominal_atomic_percent": {"Si": 26.47, "Mg": 10.29, "O": 63.23}, "method": "One small cell of this glass, which a learned potential quenched from the melt. r²SCAN in the DFT code relaxed the atoms without spin, in a cell whose volume the potential had set, and HSE06 was run on the result. A gap lies between a cell's highest filled and lowest empty levels at Γ, so tail and defect states count. The formation energy is from the elements' crystals and O₂ and N₂ molecules, with no correction. The quench is many orders of magnitude faster than any real melt's, and the glass has no hydrogen or pores, so a deposited film may be denser or lighter. This composition may crystallise or unmix when it is really melted.", "check_against_measurements": "None of these values has been checked against measurements.", "atoms_in_the_cell": {"Mg": 8, "O": 50, "Si": 21}, "shows_crystalline_order": false, "formation_energy_ev_per_atom": -2.917, "r2scan_gap_ev": 4.611, "hse06_gap_ev": 5.717, "relaxation": {"converged": true, "steps": 8, "energy_change_ev": -0.059, "largest_force_left_ev_per_angstrom": 0.025}, "structure_from_the_learned_potential": {"cubic_cell_side_angstrom": 10.353, "positions_angstrom": {"Mg": [[5.948, 1.521, 8.53], [9.906, 0.476, 4.533], [0.246, 7.883, 4.525], [5.481, 8.854, 4.136], [1.554, 0.811, 6.758], [7.093, 9.975, 6.716], [5.898, 4.212, 6.664], [3.682, 6.745, 4.3]], "O": [[7.004, 3.188, 8.066], [7.248, 10.327, 8.705], [4.899, 3.003, 5.654], [5.687, 3.183, 2.103], [7.955, 4.56, 2.084], [5.737, 6.795, 0.511], [7.747, 7.839, 9.432], [7.012, 9.656, 3.056], [0.923, 10.158, 0.767], [9.144, 4.267, 5.754], [5.613, 6.957, 8.242], [5.482, 0.696, 6.796], [7.323, 5.289, 9.579], [4.836, 6.076, 5.827], [0.967, 3.98, 7.223], [5.478, 0.812, 4.203], [7.922, 7.338, 2.132], [3.205, 6.815, 0.534], [9.818, 6.017, 3.232], [6.385, 8.308, 5.927], [9.709, 9.562, 9.067], [9.52, 6.99, 5.832], [4.666, 7.809, 2.724], [7.584, 2.829, 0.241], [1.259, 4.452, 2.169], [9.565, 9.19, 3.287], [1.329, 5.562, 9.291], [1.13, 9.689, 5.19], [2.528, 10.141, 2.96], [1.676, 0.285, 8.522], [0.712, 6.794, 1.164], [0.975, 1.799, 2.68], [7.99, 0.559, 5.12], [9.509, 3.898, 9.122], [1.152, 3.71, 4.614], [1.802, 6.754, 3.666], [7.717, 1.914, 2.829], [7.23, 5.814, 6.725], [7.568, 5.838, 4.311], [1.528, 8.18, 9.435], [0.076, 1.827, 5.933], [3.156, 0.884, 5.408], [3.669, 3.828, 0.553], [2.941, 1.385, 0.874], [4.208, 2.126, 8.976], [8.259, 9.65, 0.865], [4.344, 5.42, 2.464], [3.647, 8.688, 4.913], [1.627, 2.969, 9.551], [3.261, 3.103, 3.113]], "Si": [[0.194, 3.44, 5.905], [4.496, 6.792, 1.517], [7.883, 3.804, 9.281], [4.238, 3.847, 2.047], [8.308, 8.92, 2.305], [8.211, 9.389, 9.607], [1.835, 0.663, 1.775], [8.513, 5.786, 5.675], [7.255, 3.125, 1.804], [5.943, 6.918, 6.63], [6.606, 6.721, 9.525], [8.249, 5.932, 2.867], [0.749, 4.116, 8.829], [0.927, 5.998, 2.548], [2.642, 9.865, 4.563], [1.721, 6.819, 10.238], [0.912, 9.683, 9.52], [3.126, 2.523, 10.047], [4.747, 1.444, 5.593], [7.078, 0.78, 3.815], [1.65, 3.237, 3.17]]}}, "structure_relaxed_by_dft": {"cubic_cell_side_angstrom": 10.353, "positions_angstrom": {"Mg": [[5.913, 1.509, 8.533], [9.933, 0.477, 4.529], [0.259, 7.875, 4.542], [5.46, 8.878, 4.116], [1.572, 0.801, 6.777], [7.091, 9.98, 6.717], [5.894, 4.218, 6.646], [3.685, 6.74, 4.306]], "O": [[6.977, 3.177, 8.065], [7.247, 10.317, 8.719], [4.897, 3.012, 5.624], [5.659, 3.129, 2.075], [7.906, 4.567, 2.076], [5.738, 6.844, 0.501], [7.794, 7.834, 9.438], [7.021, 9.652, 3.047], [0.932, 10.158, 0.775], [9.154, 4.273, 5.769], [5.639, 7.015, 8.224], [5.484, 0.696, 6.787], [7.291, 5.284, 9.569], [4.853, 6.078, 5.832], [0.974, 3.968, 7.234], [5.494, 0.791, 4.207], [7.925, 7.336, 2.158], [3.184, 6.802, 0.562], [9.809, 5.981, 3.252], [6.395, 8.317, 5.897], [9.723, 9.597, 9.053], [9.51, 6.997, 5.832], [4.658, 7.786, 2.736], [7.571, 2.823, 0.232], [1.271, 4.45, 2.159], [9.575, 9.178, 3.293], [1.316, 5.557, 9.312], [1.146, 9.691, 5.193], [2.541, 10.129, 2.957], [1.715, 0.275, 8.542], [0.694, 6.799, 1.181], [0.986, 1.792, 2.713], [8.009, 0.564, 5.103], [9.485, 3.912, 9.097], [1.141, 3.73, 4.616], [1.793, 6.74, 3.677], [7.716, 1.921, 2.825], [7.24, 5.813, 6.742], [7.559, 5.825, 4.325], [1.518, 8.175, 9.451], [0.096, 1.825, 5.937], [3.163, 0.897, 5.401], [3.655, 3.83, 0.527], [2.944, 1.408, 0.883], [4.169, 2.127, 8.953], [8.298, 9.643, 0.87], [4.378, 5.403, 2.443], [3.647, 8.694, 4.923], [1.598, 2.96, 9.556], [3.258, 3.117, 3.114]], "Si": [[0.195, 3.439, 5.916], [4.494, 6.787, 1.511], [7.862, 3.805, 9.264], [4.223, 3.841, 2.022], [8.321, 8.913, 2.308], [8.228, 9.391, 9.611], [1.847, 0.664, 1.781], [8.514, 5.79, 5.684], [7.234, 3.119, 1.79], [5.961, 6.937, 6.614], [6.614, 6.743, 9.509], [8.241, 5.921, 2.878], [0.735, 4.118, 8.84], [0.915, 5.986, 2.555], [2.651, 9.871, 4.564], [1.704, 6.815, 10.258], [0.928, 9.69, 9.527], [3.105, 2.525, 10.032], [4.756, 1.454, 5.583], [7.085, 0.773, 3.806], [1.647, 3.242, 3.176]]}}, "run_times": ["a learned potential's quench at 7 K/ps in LAMMPS, 4 melts to a run, 4 runs (400 atoms): 3,998 to 4,790 s each on 4 vCPUs (AMD EPYC).", "a learned potential's quench of 6 small cells in LAMMPS (79 atoms): 250 s on 4 vCPUs (AMD EPYC).", "r²SCAN relaxation, 6 runs (79 to 81 atoms): 26 to 61 s each on 16 vCPUs (AMD EPYC, Intel Xeon).", "r²SCAN single point, 6 runs (79 to 81 atoms): 5 to 13 s each on 16 vCPUs (AMD EPYC, Intel Xeon).", "HSE06 single point, 6 runs (79 to 81 atoms): 13 to 28 s each on 16 vCPUs (AMD EPYC, Intel Xeon)."]}